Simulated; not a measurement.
{"formula": "Y3Al4Si6", "space_group": "P-3m1", "property": "Bader charges", "method": {"name": "r²SCAN, with Bader's analysis of the density", "program": "our DFT code", "known_error": "In our tests on over 100 crystals, our DFT code's and VASP's mean charges of an element differed by 0.01 e in the median, and by about 0.3 e at most, in perchlorates, where our DFT code's match a calculation with all the electrons."}, "notes": ["Sites are numbered by element in the order of the structure's list, and are given only where an element's atoms differ by 0.05 e or more.", "A Bader charge is not an oxidation state: in a salt it's usually smaller, and in an alloy it also counts how the atoms share the space.", "Our own script averages the atoms' charges, and gives any maximum of the density on a bond between two like atoms of a non-metal or metalloid to those atoms.", "Electrons between the atoms, as in an electride, count as an atom's unless the density has a maximum there."], "values": {"mean_charges_e": {"Y": 1.62, "Al": 1.86, "Si": -2.05}, "charges_of_unlike_sites_e": {"Si1": -2.6, "Si2": -0.91, "Si3": -2.65}, "mean_basin_volumes_Å3": {"Y": 16.0, "Al": 8.0, "Si": 29.5}}, "structure": {"cell": {"a": 4.137, "c": 17.345}, "sites": [["Y", "1a", 0, 0, 0], ["Y", "2c", 0, 0, 0.391], ["Al", "2d", "1/3", "2/3", 0.1393], ["Al", "2d", "1/3", "2/3", 0.7533], ["Si", "2d", "1/3", "2/3", 0.285], ["Si", "2d", "1/3", "2/3", 0.5039], ["Si", "2d", "1/3", "2/3", 0.8998]], "relaxed_in": "r²SCAN", "starting_structure": "a guess, made by putting other elements into another crystal's structure, and relaxing or resizing it with learned potentials"}, "ground_state": {"method": "r²SCAN", "program": "our DFT code", "energy_above_hull_meV_per_atom": 8, "magnetic_order": "none"}, "run_times": {"this_property": ["Our DFT code, r²SCAN single point with Bader charges (13 atoms, 441 k-points): 8 s on 16 vCPUs (AMD EPYC)."]}}